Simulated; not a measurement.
{"reaction": "IrCp + HCl → IrHCpCl", "what": "Oxidative addition in the gas: the metal inserts into the Cl–H bond of HCl.", "abbreviations": {"Cp": "cyclopentadienyl, C5H5"}, "about": "One reaction of two uncharged molecules in the gas. The first is a precursor for atomic layer or chemical vapour deposition, a fragment of one or the product of its earlier exchanges, and the other a co-reactant, etchant, by-product or radical that it may meet. Such reactions run where doses overlap, and are only analogues of those on a surface. The reaction was listed by rule, so the same pair may react faster in another way, and its molecules may never have been made. Each is taken as a monomer, though some, such as BH3 and many of Al's, dimerise. Formulas show which atoms are joined, and no multiple bonds.", "method": {"program": "PySCF 2.15.1, in Gaussian basis sets with density fitting. Elements beyond Kr have scalar-relativistic core potentials, and lighter ones no relativity.", "search": "The learned potential OrbMol-v2 searched each molecule's shapes, conformers and spins. It sought the path from random guesses with the bonds half made, and by drawing the free molecules together, and followed each saddle down on both sides. Isomers of one complex are taken to interconvert freely.", "structures": "The lowest few forms of each molecule and the lowest path's saddles were relaxed in ωB97X-D3(BJ), in def2-TZVP with def2-SVP on C and H. So were that path's intermediates, and the reactants' complex and the deepest one where the potential binds them by over 34 kJ/mol, in one whole spin. That functional also gave the harmonic vibrations (by finite differences), the dipoles, the Mayer bond orders and the Hirshfeld charges, whose free atoms are spherical, spin-restricted Hartree–Fock ones.", "energies": "Single points on those structures in def2-TZVPD, with no counterpoise correction. ωB97M-V is the main method, and each molecule has the spin that is lowest in it. Open shells are unrestricted, and so is a singlet saddle, pair's complex or molecule with a partly filled d shell, where ωB97X-D3(BJ) finds that lower. Those states were tested for stability only in that functional, from which the others start. The d⁰ molecules of Cr, Ru and Os were tested too, unless a doubt says otherwise, but are taken as open shells only where all four functionals prefer that by 8 kJ/mol or more, since exact exchange favours it. Other singlet molecules are restricted and untested. r²SCAN has no exact exchange, and usually puts barriers too low. Spin–orbit coupling is left out, but for the levels of free O, OH and halogen atoms, which are from separate first-order PBE0 runs in our DFT code.", "CCSD(T)": "On restricted Hartree–Fock orbitals with a frozen core, in def2-TZVPP, plus MP2's change on going to def2-QZVPP. It isn't extrapolated to a complete basis. Transition metals' outer s and p shells, and the d shells of Ga to Br and In to I, are correlated in these valence bases with no counterpoise correction, which overbinds their saddles and complexes (by up to 26 kJ/mol, or 39%, in a few tests in MP2).", "thermal_terms": "Ideal gases at 1 bar, of rigid rotors with unscaled harmonic vibrations, each in one conformer. The entropy of modes under about 100 cm⁻¹ is damped by Grimme's formula. All the methods share these terms.", "rates": "Transition-state theory from the free reactants over each saddle, with Eckart's tunnelling. That is in series with their meeting, as hard spheres 5 Å across, and with the products' parting, by detailed balance with such a meeting (or for a single product, with its falling apart at kT/h). They're forward rates, in the limit of high pressure, with any complex in a steady state. An error of 10 kJ/mol changes one eightfold at 300 °C. The shared entropies' error can be tenfold too, and isn't in the spread."}, "known_errors": ["Against measurements on small molecules, ωB97M-V missed three of our five marks. Its reaction enthalpies are off by 7 kJ/mol on average (8%) in 27 cases with no transition metal, which passed, and by 20 (24%) in 14 with one, which missed. Its 16 rates of abstraction are off threefold on average, which passed. Its 12 other rates are off twentyfold, and their changes between like cases by 106%, which missed. The worst are its only two of transition metals: Ti(NMe2)4 with NH3 is ten million times too slow, for no known reason, and Fe(CO)4 with H2, which changes spin, 20,000 times too fast. Its 20 activation energies are off by 7 kJ/mol (42%), which missed. In that order CCSD(T), which lacks that Ti case, is off by 6%, 16%, elevenfold, eightfold and 21%. Four more cases have no calculated rate. Nearly all the rates are of silanes and germanes, and none is of Mo, W, Ru, Rh or Ir, nor of an exchange between centres, a silylation, an addition to an oxo or a transfer of O.", "In 47 random cases with a rate, most of them small, a separate search from other random starts gave one over ten times higher in 1 (2%), by 300,000 times, and over ten times lower in 2.", "DFT refines only the potential's lowest saddle for a stage, unless that fails. "], "molecules": {"IrCp": {"spin": "triplet", "other_spins_over_it_kJ_mol": {"singlet, as one determinant that mixes spins (⟨S²⟩ is 1.03 in ωB97M-V), so the pure spin's gap can be twice this": {"ωB97M-V": 25.5, "PW6B95-D3(BJ)": 26.3, "PBE0-D3(BJ)": 30.0, "r²SCAN-D4": 35.9}}, "charges_e": ["Ir +0.05"], "dipole_D": 0.71, "symmetry_number": 1}, "HCl": {"spin": "singlet", "reacting_bonds": ["Cl–H 1.28 Å, order 0.99"], "charges_e": ["Cl -0.13"], "dipole_D": 1.26, "symmetry_number": 1}, "IrHCpCl": {"spin": "singlet", "reacting_bonds": ["Ir–Cl 2.26 Å, order 0.93", "Ir–H 1.60 Å, order 0.93"], "charges_e": ["Ir +0.14"], "dipole_D": 5.72, "symmetry_number": 1}}, "the_parted_bond_in_the_product": "Cl–H 2.70 Å, order 0.00", "reaction_enthalpy_at_298_K_kJ_mol": {"ωB97M-V": -335.3, "PW6B95-D3(BJ)": -340.8, "PBE0-D3(BJ)": -343.0, "r²SCAN-D4": -351.5, "CCSD(T)": -356.6, "range": "21.3 kJ/mol, 6% of their mean size", "signs": "agree"}, "of_which_zero_point_kJ_mol": 13.0, "reaction_entropy_at_298_K_J_mol_K": -166.1, "ωB97M-V_reaction_free_energy_at_1_bar_kJ_mol": {"100 °C": -273.2, "200 °C": -256.3, "300 °C": -239.4, "400 °C": -222.6}, "paths": [{"whole_spin": "singlet", "tries": 80, "path": "The lowest found. A lower one may exist.", "stages": [{"no_barrier": "On the potential the free reactants can fall together into the product with no barrier. ωB97X-D3(BJ) single points at 19 places on that approach, from +43 to -368 kJ/mol over those molecules in their lowest spins, show none over 4 kJ/mol, though one between two of them wouldn't show, and that functional and basis tend to bind more than ωB97M-V does."}]}, {"whole_spin": "triplet", "tries": 248, "path": "The lowest that one search found. A lower one may exist.", "another_search": "Those tries were in two searches, and the other's path is 0.0 powers of ten slower at 300 °C in ωB97M-V.", "stages": [{"no_barrier": "On the potential the free reactants can fall together into the product with no barrier. ωB97X-D3(BJ) single points at 19 places on that approach, from +6 to -272 kJ/mol over those molecules in their lowest spins, show none over 4 kJ/mol, though one between two of them wouldn't show, and that functional and basis tend to bind more than ωB97M-V does."}], "lowest_complexes_found": [{"what": "the reactants' complex", "enthalpy_over_the_free_reactants_at_298_K_kJ_mol": {"ωB97M-V": -86.6, "PW6B95-D3(BJ)": -85.4, "PBE0-D3(BJ)": -92.1, "r²SCAN-D4": -94.3, "range": "8.9 kJ/mol, 10% of their mean size", "signs": "agree"}, "entropy_at_298_K_J_mol_K": -136.6, "parting": ["Cl–H 1.29 Å, order 0.94"], "forming": ["Ir–Cl 2.36 Å, order 0.50", "Ir–H 3.00 Å, order 0.00"], "charge_on_the_first_reactants_atoms_e": -0.21, "spin_on_them": 1.91}]}], "rates": {"whole_spin": "singlet", "no_saddle": "The methods enter only by the reaction's free energy, so their agreement says nothing of the rate's error.", "°C": [100, 200, 300, 400], "log10_rate_constant_cm3_per_molecule_and_s": {"hard spheres": [-9.4, -9.4, -9.3, -9.3]}, "ωB97M-V_log10_chance_per_collision": [0.0, 0.0, 0.0, 0.0], "ωB97M-V_limited_at_300_°C_by": "the reactants' meeting, so this is only a ceiling, and the need to line up can make the real rate far lower"}, "doubts": ["A single product has to lose its energy in collisions, so at a reactor's low pressure the rate can be far lower, or the product may fall apart in another way.", "An open 5d shell has strong spin–orbit coupling, which is left out, and can move these energies by tens of kJ/mol.", "Some of these results are doubtful; see the notes after them."], "notes_on_the_results": {"doubts": ["The rate is the singlet path's, which the reactants in their lowest spins can reach only by a change of spin. That crossing wasn't calculated, and can make it far slower."]}, "run_times": ["search over shapes, conformers and spins, with the learned potential OrbMol-v2, 3 runs (2 to 13 atoms): 10 to 85 s each on 4 vCPUs (AMD EPYC, Intel Xeon).", "ωB97X-D3(BJ) relaxations and vibrations, and single points in four functionals, in PySCF, 2 runs (11 to 13 atoms): 1,081 to 1,319 s each on 8 vCPUs (AMD EPYC).", "ωB97X-D3(BJ) relaxations and vibrations, and single points in four functionals, in PySCF (2 atoms): 8 s on 4 vCPUs (AMD EPYC).", "search for a reaction's path, with the learned potential OrbMol-v2, 3 runs (13 atoms): 216 to 536 s each on 16 vCPUs (AMD EPYC).", "ωB97X-D3(BJ) single points along a path, in PySCF, 2 runs (13 atoms): 518 to 615 s each on 8 vCPUs (AMD EPYC).", "ωB97X-D3(BJ) saddle search and vibrations, and single points in four functionals, in PySCF (13 atoms): 2,146 s on 8 vCPUs (AMD EPYC).", "ωB97X-D3(BJ) relaxation of a complex, its vibrations, and single points in four functionals, in PySCF, 2 runs (13 atoms): 722 to 1,052 s each on 8 vCPUs (AMD EPYC).", "CCSD(T) in a triple-zeta basis, and MP2 in that and a quadruple-zeta one, in PySCF (13 atoms): 11,281 s on 32 vCPUs (AMD EPYC).", "CCSD(T) in a triple-zeta basis, and MP2 in that and a quadruple-zeta one, in PySCF, 2 runs (11 to 13 atoms): 1,312 to 4,381 s each on 16 vCPUs (AMD EPYC).", "CCSD(T) in a triple-zeta basis, and MP2 in that and a quadruple-zeta one, in PySCF (2 atoms): 4 s on 4 vCPUs (AMD EPYC)."]}